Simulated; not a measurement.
{"formula": "SmGdV2O8", "space_group": "I-4m2", "property": "Bader charges", "method": {"name": "r²SCAN, with Bader's analysis of the density", "program": "our DFT code", "known_error": "In our tests on ten compounds of lanthanides with 4f in the core, our DFT code's charge on the lanthanide was 0.03 to 0.08 e higher than VASP's, and no other element's differed by more."}, "notes": ["A Bader charge is not an oxidation state: in a salt it's usually smaller, and in an alloy it also counts how the atoms share the space.", "Our own script averages the atoms' charges, and gives any maximum of the density on a bond between two like atoms of a non-metal or metalloid to those atoms.", "The remaining notes are on the crystal's structure and ground state.", "Sm is calculated as trivalent, with its 4f electrons held in the core, so their moment and levels are left out. Its PAW file is pslibrary's, regenerated with an added f projector that was set by agreement with VASP.", "Sm's empty 4f level may really lie below the conduction band, and narrow the gap.", "The gap in r²SCAN is usually too narrow, unless a real 4f level lies inside it.", "r²SCAN can choose the wrong magnetic order, or give one to a crystal that really has none."], "caution": "The crystal's structure or ground state is in some doubt; see the notes after the results.", "structure": {"cell": {"a": 7.243, "c": 6.354}, "sites": [["Sm", "2a", 0, 0, 0], ["Gd", "2c", 0, 0.5, 0.25], ["V", "2b", 0, 0, 0.5], ["V", "2d", 0, 0.5, 0.75], ["O", "8i", 0.1824, 0, 0.6706], ["O", "8i", 0.319, 0, 0.0779]], "relaxed_in": "r²SCAN", "starting_structure": "a guess, made by putting other elements into another crystal's structure, and relaxing or resizing it with learned potentials"}, "values": {"mean_charges_e": {"Sm": 2.29, "Gd": 2.26, "V": 2.27, "O": -1.13}, "mean_basin_volumes_Å3": {"Sm": 14.7, "Gd": 14.0, "V": 7.5, "O": 15.4}}, "ground_state": {"method": "r²SCAN", "program": "our DFT code", "energy_above_hull_meV_per_atom": 0, "magnetic_order_without_the_4f_moments_of_Sm": "ferromagnetic", "kind_of_order_is_decided_in_this_method": false}, "notes_on_the_results": {"notes": ["The remaining notes are on the crystal's structure and ground state.", "The magnetic order is undecided, since the lowest states are too close to rank with confidence."]}, "run_times": {"this_property": ["Our DFT code, r²SCAN single point with Bader charges (12 atoms, 256 k-points, spin-polarised): 35 s on 4 vCPUs (AMD EPYC)."]}}